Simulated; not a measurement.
{"series": "Slip in zinc-blende ZnS", "what_changes": "the fault or slip", "about": "These values are gathered from the members' own records, and the series may have further members that aren't given here. A pair of members is compared in the methods that have both. The methods disagree on it if two put it in opposite orders, each by more than any stated margin, and it's otherwise too close to tell if one is within that margin. Signs are counted likewise. A percentage is null where the mean size is within the margin. Agreement between methods doesn't show that they're right.", "quantities": [{"quantity": "the highest energy on the straight path, in mJ/m²", "methods_and_checks": ["r²SCAN relaxed a member in the DFT code, with plane waves and PAW, and any other functional is a single point on that structure, scaled to its own volume but for HSE06 and TASK. The energy of slip hasn't been checked against measurements."], "members": [{"member": "slip by 1/2[1 -1 0] on (1 1 0)", "r2SCAN": 1162.0, "HSE06": 1139.0, "PBEsol": 1124.0, "LDA": 1206.0}, {"member": "slip by 1/2[1 -1 0] on (1 1 1), in the glide set", "r2SCAN": 2833.0, "HSE06": 2846.0, "PBEsol": 2827.0, "LDA": 3036.0}, {"member": "slip by 1/2[1 -1 0] on (1 1 1), in the shuffle set", "r2SCAN": 986.0, "HSE06": 957.0, "PBEsol": 937.0, "LDA": 995.0}, {"member": "slip by 1/2[1 1 0] on (0 0 1)", "r2SCAN": 1988.0, "HSE06": 1946.0, "PBEsol": 1879.0, "LDA": 1991.0}, {"member": "slip by 1/6[1 1 -2] on (1 1 1), in the glide set", "r2SCAN": 775.0, "HSE06": 769.0, "PBEsol": 805.0, "LDA": 885.0}, {"member": "slip by 1/6[1 1 -2] on (1 1 1), in the glide set, beside an intrinsic fault, as in twinning", "r2SCAN": 781.0, "HSE06": 772.0, "PBEsol": 812.0, "LDA": 893.0}], "agreement": {"margin": 5.0, "all methods": {"on_each_member's_sign": {"agree": 6, "disagree": 0}, "on_each_pair's_order": {"agree": 14, "disagree": 0, "too_close_to_tell": 1}}, "HSE06 against r2SCAN": {"on_each_member's_sign": {"agree": 6, "disagree": 0}, "on_each_pair's_order": {"agree": 14, "disagree": 0, "too_close_to_tell": 1}, "mean_difference": -16.0, "mean_absolute_difference_as_percent_of_the_mean_size": 1.4, "mean_absolute_difference_in_changes_between_members_as_percent_of_their_mean_size": 2.5}, "PBEsol against r2SCAN": {"on_each_member's_sign": {"agree": 6, "disagree": 0}, "on_each_pair's_order": {"agree": 15, "disagree": 0}, "mean_difference": -23.5, "mean_absolute_difference_as_percent_of_the_mean_size": 3.1, "mean_absolute_difference_in_changes_between_members_as_percent_of_their_mean_size": 6.9}, "LDA against r2SCAN": {"on_each_member's_sign": {"agree": 6, "disagree": 0}, "on_each_pair's_order": {"agree": 15, "disagree": 0}, "mean_difference": 80.2, "mean_absolute_difference_as_percent_of_the_mean_size": 5.6, "mean_absolute_difference_in_changes_between_members_as_percent_of_their_mean_size": 9.8}}}, {"quantity": "the highest energy on the path that relaxes sideways, in mJ/m²", "methods_and_checks": ["r²SCAN relaxed a member in the DFT code, with plane waves and PAW, and any other functional is a single point on that structure, scaled to its own volume but for HSE06 and TASK. The energy of slip hasn't been checked against measurements."], "members": [{"member": "slip by 1/2[1 -1 0] on (1 1 0)", "r2SCAN": 1000.0, "HSE06": 935.0, "PBEsol": 1005.0, "LDA": 1146.0}, {"member": "slip by 1/2[1 -1 0] on (1 1 1), in the glide set", "r2SCAN": 774.0, "HSE06": 769.0, "PBEsol": 805.0, "LDA": 885.0}, {"member": "slip by 1/2[1 -1 0] on (1 1 1), in the shuffle set", "r2SCAN": 854.0, "HSE06": 839.0, "PBEsol": 817.0, "LDA": 867.0}], "agreement": {"margin": 5.0, "all methods": {"on_each_member's_sign": {"agree": 3, "disagree": 0}, "on_each_pair's_order": {"agree": 2, "disagree": 1}}, "HSE06 against r2SCAN": {"on_each_member's_sign": {"agree": 3, "disagree": 0}, "on_each_pair's_order": {"agree": 3, "disagree": 0}, "mean_difference": -28.3, "mean_absolute_difference_as_percent_of_the_mean_size": 3.2, "mean_absolute_difference_in_changes_between_members_as_percent_of_their_mean_size": 26.5}, "PBEsol against r2SCAN": {"on_each_member's_sign": {"agree": 3, "disagree": 0}, "on_each_pair's_order": {"agree": 3, "disagree": 0}, "mean_difference": -0.333, "mean_absolute_difference_as_percent_of_the_mean_size": 2.8, "mean_absolute_difference_in_changes_between_members_as_percent_of_their_mean_size": 30.1}, "LDA against r2SCAN": {"on_each_member's_sign": {"agree": 3, "disagree": 0}, "on_each_pair's_order": {"agree": 2, "disagree": 1}, "mean_difference": 90.0, "mean_absolute_difference_as_percent_of_the_mean_size": 10.3, "mean_absolute_difference_in_changes_between_members_as_percent_of_their_mean_size": 58.8}}}]}